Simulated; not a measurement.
{"formula": "MgTa3S6", "space_group": "P6_322", "property": "plasma frequency and Fermi velocity", "method": {"name": "r²SCAN", "program": "The DFT code and BoltzTraP2 26.3.1", "known_error": "In our tests on 28 metals, its plasma frequencies missed the measured ones by 13% in the median and were mostly too high, most of all in the magnets Fe and FeSn, at 1.7 and 2.6 times the measured."}, "notes": ["BoltzTraP2 interpolated the bands from 120 irreducible k-points. The sums over the Fermi surface are at 300 K, without spin–orbit coupling. The plasma frequency is Drude's, unscreened. All electrons are taken to have one mean free path λ, which isn't calculated. Correlations that make electrons heavier are left out."], "values": {"plasma_frequency_eV": 2.53, "rms_fermi_velocity_1e5_m_per_s": 3.92, "resistivity_times_mean_free_path_1e-16_ohm_m2": 30.4, "lowest_plasma_frequency_eV": 1.48, "highest_plasma_frequency_eV": 2.92, "resistivity_times_mean_free_path_along_best_axis_1e-16_ohm_m2": 23.3, "resistivity_times_mean_free_path_along_worst_axis_1e-16_ohm_m2": 77.8}, "structure": {"cell": {"a": 5.788, "c": 12.924}, "sites": [["Mg", "2c", "1/3", "2/3", 0.25], ["Ta", "2a", 0, 0, 0], ["Ta", "4f", "1/3", "2/3", 0.5018], ["S", "12i", -0.0006, 0.3317, 0.1204]], "relaxed_in": "r²SCAN", "starting_structure": "a guess, made by putting other elements into another crystal's structure, and relaxing or resizing it with learned potentials"}, "ground_state": {"method": "r²SCAN", "program": "dft", "energy_above_hull_meV_per_atom": 0, "magnetic_order": "none"}, "notes_on_the_results": {"notes": ["The plasma frequency is 2.92 eV in the ab plane and 1.48 along c, with a root mean square of 2.53. On their own k-mesh, these sums have 0.30 states per eV and atom at the Fermi level.", "The resistivity times λ is 23.3 × 10⁻¹⁶ Ω m² in the ab plane and 77.8 along c, with a harmonic mean of 30.4."]}, "run_times": {"this_property": ["r²SCAN single point with band energies, 5 runs (20 atoms, 147 k-points): from 11 s (bands at 30 k-points) to 54 s (bands at 320 k-points) on 16 vCPUs (AMD EPYC), summing to 2.6 min.", "BoltzTraP2, band interpolation and Boltzmann transport, 3 runs (20 atoms, 6 bands): from 2 s (30 irreducible k-points) to 3 s (120 irreducible k-points) on 4 vCPUs (Intel Xeon), summing to 7 s.", "Together these used 43 vCPU-minutes."]}}